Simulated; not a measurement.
{"material": "P-6m2 WN(0001) on Pbam Ca₂SnO₄(010)", "family": "metals on semiconductors and insulators", "design": {"substrate": "Ca2SnO4", "film": "WN", "fit": 1}, "method": "One abrupt interface between two stoichiometric slabs in vacuum, at 0 K, with the film strained to the substrate. Indices are on the axes of each space group's standard setting. Each crystal was relaxed beforehand in r²SCAN+rVV10 in VASP. The learned potential PET-MAD ranked its faces and endings, and with D3 chose the arrangement, and but for magnetic metals and some other magnets set the film's thinning and inner displacements and each slab's far face, which DFT holds as they are. r²SCAN+rVV10 in our DFT code (PAW, 480 eV, dipole correction) relaxed up to 6 Å on each side of the interface, and the same atoms of each slab alone, for up to three pairs of endings. The values are those of the pair with the highest work of separation less the cost of its two cuts, which is the potential's less what the bare slabs gain in DFT. Band edges are those of the unstrained bulk crystals in HSE06, plus any spin–orbit shift from r²SCAN in VASP, lined up by the atoms' potentials in each slab's middle, and followed to the interface along any field there.", "check_against_measurements": {"summary": "The barriers were compared with published measurements on 249 pairs, whatever face was measured and with a pair's two barriers related by its measured gap, and were 0.45 eV off for electrons and 0.53 for holes (root mean square), with the largest misses on wide gaps. Their differences between two substrates under one metal beat predicting none, though for electrons only narrowly without the gaps of over 5 eV, but those between two metals on one substrate didn't: they were 0.44 eV off against 0.38, though 70% of those measured at 0.2 eV or more had the right sign. The works were compared with those of 62 pairs, mostly from liquid drops on ceramics or glass and then raised by 28% (the median by which the solid metals' calculated surface energies exceed their liquids' measured surface tensions), and were 0.76 J/m² too high on average, most of all on nitrides, SiC and diamond, and their differences were worse than predicting none (1.04 against 0.54 J/m²). The dipole is unchecked. Where two metals' barriers were calculated to differ by 0.65 eV or more, the measured difference was typically a third of that, so a ranking of metals is the calculation's, and may not hold in real contacts. The 25 electron barriers that were calculated at 0.6 eV or less, with 1.5 eV or more for holes, were 0.5 eV too low on average. About a fifth of the library was added after this comparison: most of its magnets, ordered alloys and semimetals, every crystal of over 24 atoms, and those with Pr, Nd or a noble gas. Eleven electron barriers with those metals, seven of them Cr's, were then 0.77 eV off, or 0.43 without Cr on BN, which was 2.2 eV too low. Three more were stopped unfinished.", "properties": {"electron barrier": {"bar": "missed, with an error in a change of substrate of 0.63 eV, against a bar of 0.40 and 1.31 for predicting no change", "least_change_taken_as_resolved": "0.65 eV"}, "hole barrier": {"bar": "missed, with an error in a change of substrate of 0.80 eV, against a bar of 0.40 and 1.71 for predicting no change", "least_change_taken_as_resolved": "0.8 eV"}}, "failed": {"a barrier's change between two metals on one substrate": "an error of 0.44 eV, against a bar of 0.40 and 0.38 for predicting no change", "work of separation": "an error in a change of 1.04 J/m², against a bar of 0.45 and 0.54 for predicting no change"}}, "known_limit": "Against measurements of liquid metals on crystals with a gap, this method's works of separation did worse than predicting no change. They are those of ideal, clean faces, and can be many times the measured ones, above all on diamond, SiC and nitrides.", "warnings": ["Nothing tests how far the two crystals would react in time, or whether this interface could be grown. Other faces, endings or oxygen contents can give very different values."], "caution": "Some of these results are doubtful; see the notes after them.", "substrate": {"formula": "Ca2SnO4", "space_group": "Pbam", "lattice_lengths_A": [5.748, 9.68, 3.268], "face": "(010)", "cells_in_the_ending": 1, "outer_planes_before_relaxing": "O, Sn at 0.5 Å, O at 1.0 Å, CaO at 2.3 Å", "on_the_relaxed_bare_face": "each element's outermost atom lies at a depth of 0.0 Å for O, 0.6 Å for Sn and 2.2 Å for Ca", "hse06_gap_eV": 4.47, "r2scan_rvv10_gap_without_spin_orbit_coupling_eV": 3.46, "spin_orbit_coupling_included": true, "bare_ionisation_energy_eV": 7.91, "bare_electron_affinity_eV": 3.43}, "film": {"formula": "WN", "space_group": "P-6m2", "lattice_lengths_A": [2.845, 2.845, 2.888], "face": "(0001)", "cells_in_the_ending": 1, "outer_planes_before_relaxing": "W, N at 1.4 Å, W at 2.9 Å", "on_the_relaxed_bare_face": "each element's outermost atom lies at a depth of 0.0 Å for W and 1.4 Å for N", "note": "The lattice lengths are the unstrained crystal's, and the bare levels the strained film's.", "bare_work_function_eV": 5.23}, "fit": "8 cells of WN(0001) on 3 of Ca₂SnO₄(010), with [1-210] along [100], in 56.4 Å² and 148 atoms; the film is strained by +1.0% and −0.5% in the plane and +0.0% along its normal", "values": {"electron_barrier_eV": 0.85, "hole_barrier_eV": 3.62, "work_of_separation_J_per_m2": 3.6, "shortest_distance_across_A": 1.71, "interface_dipole_eV": 0.94}, "standard_errors": {}, "definitions": {"electron_barrier_eV": "The substrate's conduction edge less the Fermi level.", "hole_barrier_eV": "The Fermi level less the substrate's valence edge.", "work_of_separation_J_per_m2": "The energy to part the interface into two relaxed slabs, with the film still strained.", "shortest_distance_across_A": "The shortest distance between an atom of the substrate and one of the film.", "interface_dipole_eV": "How far joining raises the film's levels against the substrate's, from where a common vacuum level puts them."}, "search": ["the learned potential PET-MAD, with D3's dispersion, relaxed 48 placings of 6 pairs of endings, and has a work of separation of 3.25 J/m² for this one", "Ca₂SnO₄ ends, before relaxing and in one cell of its face, in O, Sn at 0.5 Å, O at 1.0 Å, CaO at 2.3 Å", "WN ends, before relaxing and in one cell of its face, in W, N at 1.4 Å, W at 2.9 Å"], "other_endings": ["in the same DFT with Ca₂SnO₄ ending in CaO, CaO at 1.3 Å, O at 2.6 Å, which ranks 1.13 J/m² behind: electron barrier 0.17 eV, hole barrier 4.30 eV, dipole +3.51 eV and work of separation 2.47 J/m², with a bare ionisation energy of 6.03 eV for Ca₂SnO₄ and W–O nearest across (its joined cell's furthest atom, of W, moved 1.38 Å; less sure, for charge in r²SCAN's own bands, a rearranged joined cell and the start of a reaction or of mixing)", "in the same DFT with Ca₂SnO₄ ending in CaO, O at 1.4 Å, Sn at 1.9 Å, O at 2.3 Å, which ranks 1.54 J/m² behind: electron barrier 0.32 eV, hole barrier 4.15 eV, dipole +3.38 eV and work of separation 2.06 J/m², with a bare ionisation energy of 6.01 eV for Ca₂SnO₄ and W–O nearest across (its joined cell's furthest atom, of W, moved 1.32 Å; less sure, for charge in r²SCAN's own bands, a rearranged joined cell and the start of a reaction or of mixing)"], "bonding": "shortest distance across 1.71 Å (W–O, the film's atom first); contacts within 1.17 times their covalent radii and 0.7 Å of both atoms' shortest: W–O 12.4 per nm² at 1.71–2.17 Å, W–Sn 8.9 per nm² at 2.63–3.22 Å", "structure": {"cell_A": [[0.0, 5.748, 0.0], [-9.804, 0.0, 0.0], [0.0, 0.0, 43.2]], "symbols": "Ca O O Ca O Sn O Ca O O Ca O Sn O Ca O O Ca O Sn O Ca O O Ca O Sn O Ca O O Ca O Sn O Ca O O Ca O Sn O Ca O O Ca O Sn O Ca O O Ca O Sn O Ca O O Ca O Sn O Ca O O Ca O Sn O Ca O O Ca O Sn O Ca O O Ca O Sn O N W N W N W N W N W N W N W N W N W N W N W N W N W N W N W N W N W N W N W N W N W N W N W N W N W N W N W N W N W N W N W N W", "substrate_atoms": 84, "positions_from_the_learned_potential_A": [[-6.54, 2.17, 6.73], [-4.9, 0.71, 6.73], [-4.9, 3.59, 7.71], [-6.54, 5.29, 7.86], [-6.54, 1.56, 9.18], [-4.9, 2.86, 9.62], [-6.54, 4.16, 10.09], [-6.54, 0.4, 11.37], [-4.9, 2.09, 11.48], [-4.9, 4.96, 12.58], [-6.54, 3.28, 12.69], [-6.54, 1.31, 13.98], [-4.9, 0.0, 14.45], [-6.54, 4.44, 14.93], [-6.54, 2.47, 16.21], [-4.9, 0.79, 16.32], [-4.9, 3.66, 17.42], [-6.54, 5.35, 17.53], [-6.54, 1.57, 18.82], [-4.9, 2.87, 19.29], [-6.54, 4.18, 19.82], [-6.53, 0.43, 21.08], [-4.91, 2.07, 21.14], [-4.94, 4.95, 22.44], [-6.52, 3.32, 22.34], [-6.5, 1.35, 23.37], [-4.91, 0.33, 24.18], [-6.49, 3.52, 25.51], [-3.27, 2.17, 6.73], [-1.63, 0.71, 6.73], [-1.63, 3.59, 7.71], [-3.27, 5.29, 7.86], [-3.27, 1.56, 9.18], [-1.63, 2.86, 9.62], [-3.27, 4.16, 10.09], [-3.27, 0.4, 11.37], [-1.63, 2.09, 11.48], [-1.63, 4.96, 12.58], [-3.27, 3.28, 12.69], [-3.27, 1.31, 13.98], [-1.63, 0.0, 14.45], [-3.27, 4.44, 14.93], [-3.27, 2.47, 16.21], [-1.63, 0.79, 16.32], [-1.63, 3.66, 17.42], [-3.27, 5.35, 17.53], [-3.27, 1.57, 18.82], [-1.63, 2.87, 19.29], [-3.27, 4.18, 19.81], [-3.27, 0.4, 21.07], [-1.62, 2.07, 21.14], [-1.61, 4.93, 22.41], [-3.27, 3.29, 22.23], [-3.26, 1.19, 23.33], [-1.63, 0.29, 24.17], [-3.27, 3.64, 24.43], [-9.8, 2.17, 6.73], [-8.17, 0.71, 6.73], [-8.17, 3.59, 7.71], [-9.8, 5.29, 7.86], [-0.0, 1.56, 9.18], [-8.17, 2.86, 9.62], [-9.8, 4.16, 10.09], [0.0, 0.4, 11.37], [-8.17, 2.09, 11.48], [-8.17, 4.96, 12.58], [0.0, 3.28, 12.69], [0.0, 1.31, 13.98], [-8.17, 0.0, 14.45], [0.0, 4.44, 14.93], [0.0, 2.47, 16.21], [-8.17, 0.79, 16.32], [-8.17, 3.66, 17.42], [0.0, 5.35, 17.53], [0.0, 1.57, 18.82], [-8.17, 2.87, 19.29], [-9.8, 4.18, 19.81], [-0.0, 0.42, 21.07], [-8.17, 2.1, 21.16], [-8.16, 4.95, 22.53], [-0.01, 3.31, 22.39], [-0.05, 1.31, 23.36], [-8.17, 0.43, 24.15], [-9.7, 3.52, 25.33], [-1.55, 0.68, 36.47], [-3.2, 0.68, 35.34], [-1.57, 0.68, 33.8], [-3.22, 0.68, 32.44], [-1.57, 0.68, 31.01], [-3.22, 0.67, 29.59], [-1.57, 0.69, 28.2], [-3.16, 0.72, 26.78], [-8.91, 4.99, 36.47], [-0.75, 4.99, 35.34], [-8.93, 4.99, 33.8], [-0.77, 4.99, 32.44], [-8.92, 4.99, 31.02], [-0.75, 4.98, 29.57], [-8.93, 4.96, 28.19], [-0.79, 4.92, 26.66], [-1.55, 3.56, 36.47], [-3.2, 3.56, 35.34], [-1.57, 3.56, 33.8], [-3.22, 3.56, 32.44], [-1.58, 3.55, 31.01], [-3.21, 3.56, 29.51], [-1.56, 3.56, 28.22], [-3.22, 3.53, 26.13], [-8.91, 2.12, 36.47], [-0.75, 2.12, 35.34], [-8.93, 2.12, 33.8], [-0.77, 2.12, 32.44], [-8.92, 2.11, 31.02], [-0.75, 2.12, 29.57], [-8.9, 2.12, 28.19], [-0.75, 2.24, 26.72], [-6.46, 0.68, 36.47], [-8.1, 0.68, 35.34], [-6.48, 0.68, 33.8], [-8.12, 0.68, 32.44], [-6.48, 0.68, 31.02], [-8.1, 0.67, 29.59], [-6.44, 0.67, 28.17], [-8.13, 0.64, 26.79], [-4.01, 4.99, 36.47], [-5.65, 4.99, 35.34], [-4.02, 4.99, 33.8], [-5.67, 4.99, 32.44], [-4.02, 4.99, 31.02], [-5.65, 5.0, 29.59], [-4.05, 5.01, 28.23], [-5.63, 4.99, 26.71], [-6.46, 3.56, 36.47], [-8.1, 3.56, 35.34], [-6.48, 3.56, 33.8], [-8.12, 3.56, 32.44], [-6.47, 3.55, 31.02], [-8.1, 3.55, 29.56], [-6.45, 3.56, 28.21], [-8.16, 3.51, 26.7], [-4.01, 2.12, 36.47], [-5.65, 2.12, 35.34], [-4.02, 2.12, 33.8], [-5.67, 2.12, 32.44], [-4.02, 2.12, 31.02], [-5.65, 2.11, 29.58], [-4.03, 2.11, 28.22], [-5.65, 2.15, 26.78]], "relaxed_positions_A": [[-6.54, 2.17, 6.73], [-4.9, 0.71, 6.73], [-4.9, 3.59, 7.71], [-6.54, 5.29, 7.86], [-6.54, 1.56, 9.18], [-4.9, 2.86, 9.62], [-6.54, 4.16, 10.09], [-6.54, 0.4, 11.37], [-4.9, 2.09, 11.48], [-4.9, 4.96, 12.58], [-6.54, 3.28, 12.69], [-6.54, 1.31, 13.98], [-4.9, 0.0, 14.45], [-6.54, 4.44, 14.93], [-6.54, 2.47, 16.21], [-4.9, 0.79, 16.32], [-4.9, 3.66, 17.42], [-6.54, 5.35, 17.53], [-6.54, 1.57, 18.82], [-4.9, 2.87, 19.29], [-6.54, 4.18, 19.8], [-6.54, 0.42, 21.1], [-4.91, 2.07, 21.12], [-4.94, 4.93, 22.39], [-6.53, 3.32, 22.35], [-6.49, 1.34, 23.35], [-4.93, 0.26, 24.17], [-6.5, 3.46, 25.52], [-3.27, 2.17, 6.73], [-1.63, 0.71, 6.73], [-1.63, 3.59, 7.71], [-3.27, 5.29, 7.86], [-3.27, 1.56, 9.18], [-1.63, 2.86, 9.62], [-3.27, 4.16, 10.09], [-3.27, 0.4, 11.37], [-1.63, 2.09, 11.48], [-1.63, 4.96, 12.58], [-3.27, 3.28, 12.69], [-3.27, 1.31, 13.98], [-1.63, 0.0, 14.45], [-3.27, 4.44, 14.93], [-3.27, 2.47, 16.21], [-1.63, 0.79, 16.32], [-1.63, 3.66, 17.42], [-3.27, 5.35, 17.53], [-3.27, 1.57, 18.82], [-1.63, 2.87, 19.29], [-3.27, 4.18, 19.8], [-3.27, 0.38, 21.1], [-1.62, 2.08, 21.13], [-1.6, 4.94, 22.43], [-3.27, 3.27, 22.22], [-3.29, 1.17, 23.35], [-1.64, 0.3, 24.2], [-3.22, 3.66, 24.37], [-9.8, 2.17, 6.73], [-8.17, 0.71, 6.73], [-8.17, 3.59, 7.71], [-9.8, 5.29, 7.86], [-0.0, 1.56, 9.18], [-8.17, 2.86, 9.62], [-9.8, 4.16, 10.09], [0.0, 0.4, 11.37], [-8.17, 2.09, 11.48], [-8.17, 4.96, 12.58], [0.0, 3.28, 12.69], [0.0, 1.31, 13.98], [-8.17, 0.0, 14.45], [0.0, 4.44, 14.93], [0.0, 2.47, 16.21], [-8.17, 0.79, 16.32], [-8.17, 3.66, 17.42], [0.0, 5.35, 17.53], [0.0, 1.57, 18.82], [-8.17, 2.87, 19.29], [-9.8, 4.19, 19.79], [-0.0, 0.42, 21.11], [-8.18, 2.11, 21.16], [-8.16, 4.95, 22.56], [-0.01, 3.32, 22.43], [-0.05, 1.31, 23.36], [-8.16, 0.46, 24.17], [-9.69, 3.49, 25.34], [-1.55, 0.69, 36.48], [-3.2, 0.69, 35.35], [-1.57, 0.69, 33.81], [-3.21, 0.69, 32.44], [-1.57, 0.68, 31.01], [-3.21, 0.66, 29.58], [-1.52, 0.69, 28.19], [-3.14, 0.75, 26.81], [-8.91, 5.0, 36.48], [-0.75, 5.0, 35.35], [-8.92, 5.0, 33.81], [-0.76, 5.0, 32.44], [-8.92, 4.99, 31.01], [-0.75, 4.99, 29.56], [-8.93, 4.94, 28.18], [-0.78, 4.97, 26.66], [-1.55, 3.56, 36.48], [-3.2, 3.56, 35.35], [-1.57, 3.56, 33.81], [-3.21, 3.56, 32.44], [-1.56, 3.55, 31.02], [-3.22, 3.57, 29.52], [-1.56, 3.57, 28.23], [-3.19, 3.55, 26.08], [-8.91, 2.12, 36.48], [-0.75, 2.12, 35.35], [-8.92, 2.12, 33.81], [-0.76, 2.12, 32.44], [-8.92, 2.12, 31.03], [-0.76, 2.14, 29.58], [-8.91, 2.1, 28.21], [-0.76, 2.21, 26.75], [-6.46, 0.69, 36.48], [-8.1, 0.69, 35.35], [-6.47, 0.69, 33.81], [-8.12, 0.69, 32.44], [-6.48, 0.69, 31.0], [-8.1, 0.65, 29.59], [-6.43, 0.66, 28.14], [-8.13, 0.65, 26.79], [-4.0, 5.0, 36.48], [-5.65, 5.0, 35.35], [-4.02, 5.0, 33.81], [-5.67, 5.0, 32.44], [-4.02, 5.01, 31.03], [-5.66, 5.01, 29.57], [-4.05, 4.99, 28.22], [-5.61, 5.01, 26.64], [-6.46, 3.56, 36.48], [-8.1, 3.56, 35.35], [-6.47, 3.56, 33.81], [-8.12, 3.56, 32.44], [-6.46, 3.55, 31.01], [-8.11, 3.55, 29.57], [-6.46, 3.6, 28.18], [-8.16, 3.48, 26.73], [-4.0, 2.12, 36.48], [-5.65, 2.12, 35.35], [-4.02, 2.12, 33.81], [-5.67, 2.12, 32.44], [-4.02, 2.12, 31.03], [-5.66, 2.12, 29.59], [-4.02, 2.12, 28.25], [-5.63, 2.17, 26.82]], "largest_force_eV_per_A": 0.075}, "notes_on_the_results": {"warnings": ["The joined cell has rearranged, moving an atom of O in Ca₂SnO₄ by 1.3 Å, and another search could end elsewhere.", "The crystals have begun to react or mix, and the values include that. These atoms have lost at least half of their shortest bonds to their own crystal, and are bonded to the other: 3 O of Ca₂SnO₄ (from Sn to W)."]}, "run_times": ["structure search with the learned potential PET-MAD and D3 (148 atoms): 367 s on 16 vCPUs (AMD EPYC).", "r²SCAN+rVV10 potentials and edges of a bulk crystal in our DFT code (14 atoms): 17 s on 16 vCPUs (Intel Xeon).", "HSE06 band edges of a bulk crystal in our DFT code (14 atoms): 13 s on 16 vCPUs (AMD EPYC).", "r²SCAN+rVV10 relaxation of a slab in our DFT code, 7 runs (64 to 148 atoms): 61 to 1,255 s each on 16 vCPUs (AMD EPYC, Intel Xeon).", "r²SCAN+rVV10 single point of a slab in our DFT code, 7 runs (64 to 148 atoms): 46 to 430 s each on 16 vCPUs (AMD EPYC, Intel Xeon)."]}